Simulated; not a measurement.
{"series": "Adsorption of SiH4 on α-Al₂O₃(0001), beyond DFT", "what_changes": "how the surface is ended", "about": "These values are gathered from the members' own records, and the series may have further members that aren't given here. A pair of members is compared in the methods that have both. The methods disagree on it if two put it in opposite orders, each by more than any stated margin, and it's otherwise too close to tell if one is within that margin. Signs are counted likewise. A percentage is null where the mean size is within the margin. Agreement between methods doesn't show that they're right.", "quantities": [{"quantity": "adsorption energy, in eV", "methods_and_checks": ["Plane-wave PAW DFT, with one adsorbate in a periodic slab's cell. A learned potential proposed the poses, r²SCAN+rVV10 relaxed the best, and the other functionals took its lowest structure, which they relaxed again on metals and left as it was elsewhere, so another form may be lower in them. Each value is for the lowest structure found in which the adsorbate stays whole, counted from the clean slab and the free adsorbate, and is negative for binding. A member that reacted in every start, or in effect in its lowest structure, is missing. Reactions weren't searched for and no barrier was calculated, so a member with no remark on a lower product may be only metastable too. Members can also differ in their cell, as each one's coverage shows, and unlike surfaces in their slab's thickness and in how fully they're ended. The methods beyond DFT are single points on r²SCAN+rVV10's structures. The RPA takes the whole slab and PBEsol's orbitals, and rSE adds renormalised single excitations. A CCSD(T)-corrected value is RPA+rSE's on the slab, or failing that r²SCAN+rVV10's, plus CCSD(T)'s difference from it on a capped cluster."], "members": [{"member": "bare α-Al₂O₃(0001)", "note": "0.7 per nm²; H partly bonded to the surface's Al at 1.88 Å; the search also met a lower product of a reaction, at -1.11 eV in r²SCAN+rVV10; in r²SCAN+rVV10 its class is unchecked against measurements; in RPA+rSE its class is unchecked against measurements", "RPA+rSE": -0.52, "RPA": -0.38, "r²SCAN+rVV10": -0.54, "rev-vdW-DF2": -0.48, "RPBE-D3": -0.49, "HSE06-D3": -0.64, "ωB97M-V": -0.53}, {"member": "fluorinated α-Al₂O₃(0001), with 15.3 bridging F per nm²", "note": "0.7 per nm²; no bond to the surface; in r²SCAN+rVV10 its class is unchecked against measurements; in RPA+rSE its class is unchecked against measurements", "RPA+rSE": -0.14, "RPA": -0.1, "r²SCAN+rVV10": -0.16, "rev-vdW-DF2": -0.16, "RPBE-D3": -0.19, "HSE06-D3": -0.23, "ωB97M-V": -0.18}, {"member": "hydroxylated α-Al₂O₃(0001), with 15.3 bridging OH per nm²", "note": "0.7 per nm²; no bond to the surface; in r²SCAN+rVV10 its class is unchecked against measurements; in RPA+rSE its class is unchecked against measurements", "RPA+rSE": -0.29, "RPA": -0.18, "r²SCAN+rVV10": -0.3, "rev-vdW-DF2": -0.28, "RPBE-D3": -0.33, "HSE06-D3": -0.37, "ωB97M-V": -0.34}], "agreement": {"margin": 0.05, "all methods": {"on_each_member's_sign": {"agree": 3, "disagree": 0}, "on_each_pair's_order": {"agree": 3, "disagree": 0}}, "RPA against RPA+rSE": {"on_each_member's_sign": {"agree": 3, "disagree": 0}, "on_each_pair's_order": {"agree": 3, "disagree": 0}, "mean_difference": 0.0967, "mean_absolute_difference_as_percent_of_the_mean_size": 30.5, "mean_absolute_difference_in_changes_between_members_as_percent_of_their_mean_size": 26.3}, "r²SCAN+rVV10 against RPA+rSE": {"on_each_member's_sign": {"agree": 3, "disagree": 0}, "on_each_pair's_order": {"agree": 3, "disagree": 0}, "mean_difference": -0.0167, "mean_absolute_difference_as_percent_of_the_mean_size": 5.3, "mean_absolute_difference_in_changes_between_members_as_percent_of_their_mean_size": 2.6}, "rev-vdW-DF2 against RPA+rSE": {"on_each_member's_sign": {"agree": 3, "disagree": 0}, "on_each_pair's_order": {"agree": 3, "disagree": 0}, "mean_difference": 0.01, "mean_absolute_difference_as_percent_of_the_mean_size": 7.4, "mean_absolute_difference_in_changes_between_members_as_percent_of_their_mean_size": 15.8}, "RPBE-D3 against RPA+rSE": {"on_each_member's_sign": {"agree": 3, "disagree": 0}, "on_each_pair's_order": {"agree": 3, "disagree": 0}, "mean_difference": -0.02, "mean_absolute_difference_as_percent_of_the_mean_size": 12.6, "mean_absolute_difference_in_changes_between_members_as_percent_of_their_mean_size": 21.1}, "HSE06-D3 against RPA+rSE": {"on_each_member's_sign": {"agree": 3, "disagree": 0}, "on_each_pair's_order": {"agree": 3, "disagree": 0}, "mean_difference": -0.0967, "mean_absolute_difference_as_percent_of_the_mean_size": 30.5, "mean_absolute_difference_in_changes_between_members_as_percent_of_their_mean_size": 10.5}, "ωB97M-V against RPA+rSE": {"on_each_member's_sign": {"agree": 3, "disagree": 0}, "on_each_pair's_order": {"agree": 3, "disagree": 0}, "mean_difference": -0.0333, "mean_absolute_difference_as_percent_of_the_mean_size": 10.5, "mean_absolute_difference_in_changes_between_members_as_percent_of_their_mean_size": 10.5}}}]}